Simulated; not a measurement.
{"formula": "Pd8P", "space_group": "I4/mmm", "property": "plasma frequency and Fermi velocity", "method": {"name": "r²SCAN", "program": "The DFT code and BoltzTraP2 26.3.1", "known_error": "In our tests on 28 metals, its plasma frequencies missed the measured ones by 13% in the median and were mostly too high, most of all in the magnets Fe and FeSn, at 1.7 and 2.6 times the measured."}, "notes": ["BoltzTraP2 interpolated the bands from 159 irreducible k-points. The sums over the Fermi surface are at 300 K, without spin–orbit coupling. The plasma frequency is Drude's, unscreened. All electrons are taken to have one mean free path λ, which isn't calculated. Correlations that make electrons heavier are left out."], "structure": {"cell": {"a": 8.086, "c": 4.028}, "sites": [["Pd", "8h", 0.3356, 0.3356, 0], ["Pd", "8i", 0.3255, 0, 0], ["P", "2a", 0, 0, 0]], "relaxed_in": "r²SCAN", "starting_structure": "a guess, made by putting other elements into a known structure and scaling its cell"}, "values": {"plasma_frequency_eV": 4.54, "rms_fermi_velocity_1e5_m_per_s": 3.04, "resistivity_times_mean_free_path_1e-16_ohm_m2": 8.55, "lowest_plasma_frequency_eV": 4.43, "highest_plasma_frequency_eV": 4.75, "resistivity_times_mean_free_path_along_best_axis_1e-16_ohm_m2": 8.31, "resistivity_times_mean_free_path_along_worst_axis_1e-16_ohm_m2": 8.68}, "ground_state": {"method": "r²SCAN", "program": "dft", "energy_above_hull_meV_per_atom": 179, "magnetic_order": "none"}, "notes_on_the_results": {"notes": ["The plasma frequency is 4.43 eV in the ab plane and 4.75 along c, with a root mean square of 4.54. On their own k-mesh, these sums have 1.25 states per eV and atom at the Fermi level.", "The resistivity times λ is 8.68 × 10⁻¹⁶ Ω m² in the ab plane and 8.31 along c, with a harmonic mean of 8.55."]}, "run_times": {"this_property": ["r²SCAN single point with band energies, 2 runs (9 atoms, 320 k-points): 35 s (bands at 78 k-points) and 46 s (bands at 159 k-points) on 4 vCPUs (Intel Xeon).", "r²SCAN single point with band energies (9 atoms, 320 k-points, bands at 320 k-points): 19 s on 16 vCPUs (Intel Xeon).", "BoltzTraP2, band interpolation and Boltzmann transport, 2 runs (9 atoms): 6 s (7 bands, 78 irreducible k-points) and 6 s (8 bands, 159 irreducible k-points) on 4 vCPUs (AMD EPYC).", "Together these used 11 vCPU-minutes."]}}